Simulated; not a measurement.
{"formula": "EuGe3I8", "space_group": "P3m1", "property": "orbital make-up of the electronic states", "method": {"name": "r²SCAN+rVV10, with Löwdin's projections of the states", "program": "our DFT code", "known_error": "In our tests on 61 crystals, our DFT code and VASP agreed within 0.05 eV on a centre and 1 point on a share nine times in ten, but another choice of orbitals often changes a share by 10 to 60% of itself, and typically moves a centre by 0.1 eV, or by 0.3 for an early metal's d and 0.7 for a metal's p."}, "notes": ["Our DFT code projects the states on free atoms' orbitals, made orthogonal by Löwdin's method, and our own script averages over energy, so counts and shares are approximate.", "A shell's centre is the mean energy of the middle 80% of its filled states, over all its element's atoms, and its marks are the means around their 10% and 90% points. Its count includes its share of the bonds, so a formally empty shell has one too.", "Energies are from the valence-band top, and states are counted down to −12 eV, or −17 for Eu 5d, Ge 4s, Ge 4p and I 5p. A shell may have gaps between its marks, so its centre is a mean and needn't be a level. Weight in a distant band can pull a mark far out, and the centre too.", "The shares of the highest filled and the lowest empty state are means over any states that are degenerate with them. Those within 0.3 eV can differ, since a flatter band nearby can outweigh that state.", "The rest of the states lies in shells that aren't named, such as most elements' outer s, or in no orbital, as between the atoms. Most metals' empty p shells aren't projected on, so their neighbours' counts and shares take in part of that weight.", "The d shell of Eu is wide enough to take in part of the neighbours' states, so its weight in the filled states can be too high.", "These states are calculated without spin–orbit coupling, which would split Eu 4f and I 5p, and could mix or swap the make-up of the band edges.", "The remaining notes are on the crystal's structure and ground state.", "r²SCAN can make the volume of a compound of divalent Eu 5% too small.", "r²SCAN puts europium's filled 4f states too high, so the real gap may be much wider than r²SCAN's.", "The ground state's two gaps alone don't show whether spin–orbit coupling has inverted the bands.", "With spin–orbit coupling a gap in r²SCAN+rVV10 is usually too narrow, unless the bands are inverted, so it needn't be nearer the real one than the gap without.", "r²SCAN+rVV10 can choose the wrong magnetic order, or give one to a crystal that really has none."], "caution": "The crystal's structure or ground state is in some doubt; see the notes after the results.", "structure": {"cell": {"a": 4.308, "c": 27.806}, "sites": [["Eu", "1a", 0, 0, 0], ["Ge", "1a", 0, 0, 0.2551], ["Ge", "1b", "1/3", "2/3", 0.5], ["Ge", "1b", "1/3", "2/3", 0.7443], ["I", "1a", 0, 0, 0.4385], ["I", "1a", 0, 0, 0.6828], ["I", "1b", "1/3", "2/3", 0.1936], ["I", "1b", "1/3", "2/3", 0.9287], ["I", "1c", "2/3", "1/3", 0.0713], ["I", "1c", "2/3", "1/3", 0.3166], ["I", "1c", "2/3", "1/3", 0.5616], ["I", "1c", "2/3", "1/3", 0.8058]], "relaxed_in": "r²SCAN+rVV10", "starting_structure": "a guess, made by putting other elements into another crystal's structure, and relaxing or resizing it with learned potentials"}, "values": {"filled_shells": {"Eu 5d": {"electrons_per_atom": 1.4, "centre_eV": null, "lower_mark_eV": null, "upper_mark_eV": -2.9}, "Eu 4f": {"electrons_per_atom": 7.0, "centre_eV": -0.18, "lower_mark_eV": -0.2, "upper_mark_eV": -0.1}, "Ge 4s": {"electrons_per_atom": 2.0, "centre_eV": -8.29, "lower_mark_eV": -11.0, "upper_mark_eV": -2.2}, "Ge 4p": {"electrons_per_atom": 1.9, "centre_eV": null, "lower_mark_eV": null, "upper_mark_eV": -3.6}, "I 5p": {"electrons_per_atom": 5.1, "centre_eV": -3.77, "lower_mark_eV": -5.5, "upper_mark_eV": -2.5}}, "shares_within_0.3_eV_of_the_valence_band_top_percent": {"Eu 4f": 98, "I 5p": 1, "Eu 5d": 1}, "shares_within_0.3_eV_of_the_conduction_band_bottom_percent": {"Ge 4p": 71, "I 5p": 11, "Eu 5d": 5, "the rest": 13}, "shares_of_the_highest_filled_state_percent": {"Eu 4f": 94, "I 5p": 6}, "shares_of_the_lowest_empty_state_percent": {"Ge 4p": 79, "I 5p": 4, "the rest": 16}, "other_spins_edge_below_the_valence_band_top_eV": 1.89, "other_spins_edge_above_the_conduction_band_bottom_eV": 0.0, "top_and_bottom_have_opposite_spins": false}, "ground_state": {"method": "r²SCAN+rVV10", "program": "our DFT code", "energy_above_hull_meV_per_atom": 18, "magnetic_order": "ferromagnetic", "kind_of_order_is_decided_in_this_method": false}, "notes_on_the_results": {"notes": ["Part of Eu 5d lies far down, among the s bands, which pull its lower mark down to −13.9 eV, and can pull its centre too, which comes out at −5.38 eV, so neither is given as a value.", "Part of Ge 4p lies far down, among the s bands, which pull its lower mark down to −12.6 eV, and can pull its centre too, which comes out at −5.38 eV, so neither is given as a value.", "The remaining notes are on the crystal's structure and ground state.", "The magnetic order is undecided, since the lowest states are too close to rank with confidence."]}, "run_times": {"this_property": ["Our DFT code, r²SCAN+rVV10 single point with density of states (12 atoms, 192 k-points, 675-point k-mesh for the density of states, spin-polarised): 3.4 min on 16 vCPUs (Intel Xeon)."]}}